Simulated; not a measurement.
{"formula": "FrCr5Se8", "space_group": "C2/m", "property": "Bader charges", "method": {"name": "r²SCAN, with Bader's analysis of the density", "program": "our DFT code", "known_error": "In our tests on over 100 crystals, our DFT code's and VASP's mean charges of an element differed by 0.01 e in the median, and by about 0.3 e at most, in perchlorates, where our DFT code's match a calculation with all the electrons."}, "notes": ["Sites are numbered by element in the order of the structure's list, and are given only where an element's atoms differ by 0.05 e or more.", "A Bader charge is not an oxidation state: in a salt it's usually smaller, and in an alloy it also counts how the atoms share the space.", "Our own script averages the atoms' charges, and gives any maximum of the density on a bond between two like atoms of a non-metal or metalloid to those atoms.", "The values leave out spin–orbit coupling.", "The remaining notes are on the crystal's structure and ground state.", "Nearly all the compounds of Fr from which the hull is built are copies of like elements' compounds, so a missing competing phase is likelier than usual.", "r²SCAN can choose the wrong magnetic order, or give one to a crystal that really has none."], "caution": "The crystal's structure or ground state is in some doubt; see the notes after the results.", "values": {"mean_charges_e": {"Fr": 0.82, "Cr": 1.26, "Se": -0.89}, "charges_of_unlike_sites_e": {"Se1": -0.89, "Se2": -0.97, "Se3": -0.82, "Se4": -0.87}, "mean_basin_volumes_Å3": {"Fr": 37.3, "Cr": 10.8, "Se": 28.2}}, "structure": {"cell": {"a": 19.078, "b": 3.703, "c": 9.276, "beta": 104.78}, "sites": [["Fr", "2a", 0, 0, 0], ["Cr", "2d", 0, 0.5, 0.5], ["Cr", "4i", 0.16, 0, 0.4827], ["Cr", "4i", 0.2051, 0, 0.8341], ["Se", "4i", 0.0758, 0, 0.6512], ["Se", "4i", 0.2606, 0, 0.3419], ["Se", "4i", 0.3273, 0, 0.013], ["Se", "4i", 0.4114, 0, 0.6627]], "relaxed_in": "r²SCAN", "starting_structure": "a guess, made by putting other elements into another crystal's structure, with its cell estimated from like compounds, by learned potentials and a fit to DFT's volumes"}, "ground_state": {"method": "r²SCAN", "program": "our DFT code", "energy_above_hull_meV_per_atom": 0, "magnetic_order": "ferromagnetic", "kind_of_order_is_decided_in_this_method": false}, "notes_on_the_results": {"notes": ["The remaining notes are on the crystal's structure and ground state.", "The magnetic order is undecided, since the lowest states are too close to rank with confidence.", "The gap depends on the order: in r²SCAN and on the same k-points, another state, with opposed spins and no net moment, has a gap that is 0.45 eV wider.", "Without a U, the gap in r²SCAN of a compound with moments on an open d shell can be several times too narrow."]}, "run_times": {"this_property": ["Our DFT code, r²SCAN single point with Bader charges (14 atoms, 150 k-points, spin-polarised): 79 s on 16 vCPUs (Intel Xeon)."]}}